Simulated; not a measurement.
{"formula": "Ba3B2S6", "space_group": "C2/c", "property": "phonon spectrum", "method": {"name": "harmonic phonons by finite displacements in r²SCAN+rVV10", "program": "The DFT code for the forces and phonopy 4.13 for the interpolation, with our own scripts for the force constants and sums", "known_error": "In our tests of r²SCAN on insulators without moments, the highest optical frequency at Γ, without any longitudinal shift, was typically 1.3% from the measured one (91 crystals) and the entropy at 298 K 1.2% (62), with nine in ten within about 6 and 4%, but one soft polar mode was 30% too low."}, "notes": ["The force constants are from frozen waves at 6 distinct wavevectors, on a superlattice that is at least 12 Å across.", "The LO–TO splitting is from Born charges and ε∞ found by perturbation theory with r²SCAN.", "The optical frequencies at Γ are without the shift of the longitudinal modes.", "The sums over the modes are given whether or not the crystal survives to each temperature, and leave out anharmonicity and thermal expansion.", "An instability between the calculated wavevectors could be missed, as could a weak one to a uniform strain.", "The Debye temperature is that of a Debye spectrum with the same mean frequency, and can lie far from the usual one, which rests on the sound waves.", "The dispersion's lines are in the reciprocal axes of the conventional cell, and run from Γ up to the wave that doubles the primitive cell. A point with * is interpolated, which is least sure for the lowest branches, and can make a real mode imaginary. At ζ = 0 the longitudinal modes have their shift for that direction.", "Wavevectors q are in the reciprocal axes of the conventional cell.", "The remaining notes are on the crystal's structure and ground state.", "The gap in r²SCAN+rVV10 is typically 20 to 30% too narrow, by our tests."], "values": {"has_imaginary_modes": false, "highest_frequency_cm-1": 873, "optical_frequencies_at_gamma_cm-1": [40, 44, 50, 55, 60, 61, 64, 68, 69, 69, 80, 82, 94, 95, 104, 122, 123, 125, 126, 131, 134, 134, 138, 140, 142, 142, 144, 145, 147, 148, 153, 154, 163, 168, 170, 173, 177, 186, 187, 268, 268, 275, 278, 301, 301, 304, 304, 443, 443, 444, 444, 469, 472, 472, 476, 782, 783, 784, 787, 847, 849, 850, 862], "highest_longitudinal_frequency_at_gamma_cm-1": 873, "frequencies_at_zone_boundary_cm-1": {"q = (0, 0, 1/2)": [23, 23, 26, 26, 42, 42, 61, 61, 63, 63, 65, 65, 67, 67, 94, 94, 100, 100, 122, 122, 126, 126, 134, 134, 138, 138, 141, 141, 146, 146, 148, 148, 152, 152, 164, 164, 173, 173, 176, 176, 191, 191, 268, 268, 278, 278, 301, 301, 304, 304, 443, 443, 444, 444, 470, 470, 475, 475, 783, 783, 787, 787, 850, 850, 862, 862], "q = (1/2, 1/2, 0)": [45, 49, 53, 57, 58, 59, 64, 65, 67, 69, 71, 78, 89, 93, 100, 101, 108, 112, 122, 124, 124, 125, 130, 132, 134, 136, 139, 140, 144, 144, 146, 151, 151, 152, 158, 160, 168, 170, 178, 183, 183, 190, 270, 270, 272, 273, 302, 303, 304, 310, 442, 443, 443, 444, 470, 470, 473, 473, 780, 788, 795, 802, 842, 847, 858, 863], "q = (1/2, 1/2, 1/2)": [47, 47, 56, 56, 60, 61, 61, 63, 64, 66, 72, 78, 92, 96, 100, 101, 107, 108, 121, 122, 126, 126, 129, 132, 134, 136, 140, 140, 143, 146, 146, 150, 150, 153, 158, 163, 166, 170, 178, 181, 184, 189, 270, 271, 271, 273, 302, 303, 305, 310, 442, 442, 444, 444, 469, 471, 472, 474, 780, 787, 795, 802, 842, 848, 857, 863], "q = (1, 0, 0)": [55, 58, 63, 64, 66, 68, 70, 71, 72, 73, 79, 85, 87, 88, 104, 107, 108, 113, 113, 116, 127, 131, 131, 132, 132, 136, 139, 140, 142, 143, 143, 146, 148, 152, 152, 167, 170, 175, 176, 183, 189, 190, 265, 266, 274, 275, 304, 307, 309, 313, 443, 444, 444, 445, 470, 471, 472, 473, 776, 782, 784, 792, 851, 855, 857, 857], "q = (1, 0, 1/2)": [59, 59, 61, 61, 65, 65, 68, 68, 78, 78, 82, 82, 85, 85, 107, 107, 109, 109, 118, 118, 127, 127, 131, 131, 134, 134, 138, 138, 142, 142, 146, 146, 151, 151, 156, 156, 173, 173, 182, 182, 188, 188, 266, 266, 275, 275, 304, 304, 312, 312, 443, 443, 445, 445, 470, 470, 472, 472, 778, 778, 789, 789, 854, 854, 857, 857]}, "dispersion_cm-1": {"(ζ, 0, 0)": {"ζ = 0": [0, 0, 0, 40, 44, 50, 55, 60, 61, 64, 68, 69, 70, 80, 82, 94, 95, 104, 122, 123, 125, 130, 134, 134, 136, 138, 142, 142, 144, 144, 145, 147, 151, 154, 163, 168, 169, 173, 177, 181, 186, 205, 268, 268, 276, 278, 301, 302, 304, 304, 443, 443, 444, 444, 469, 472, 473, 476, 783, 783, 784, 787, 849, 850, 853, 862], "ζ = 1/2*": [35, 36, 51, 54, 56, 61, 63, 67, 68, 71, 74, 78, 79, 85, 87, 96, 108, 108, 116, 120, 122, 128, 134, 135, 135, 137, 138, 138, 142, 142, 146, 146, 147, 151, 156, 164, 175, 177, 181, 184, 187, 198, 267, 267, 275, 276, 303, 303, 308, 309, 443, 443, 444, 445, 470, 471, 473, 474, 778, 782, 785, 789, 850, 851, 855, 862], "ζ = 1": [55, 58, 63, 64, 66, 68, 70, 71, 72, 73, 79, 85, 87, 88, 104, 107, 108, 113, 113, 116, 127, 131, 131, 132, 132, 136, 139, 140, 142, 143, 143, 146, 148, 152, 152, 167, 170, 175, 176, 183, 189, 190, 265, 266, 274, 275, 304, 307, 309, 313, 443, 444, 444, 445, 470, 471, 472, 473, 776, 782, 784, 792, 851, 855, 857, 857]}, "(0, ζ, 0)": {"ζ = 0": [0, 0, 0, 40, 44, 50, 55, 60, 61, 64, 68, 69, 69, 80, 82, 94, 95, 104, 123, 125, 126, 126, 131, 134, 138, 140, 142, 142, 144, 145, 146, 148, 153, 154, 157, 163, 168, 170, 173, 186, 187, 191, 268, 270, 275, 278, 301, 301, 304, 305, 443, 444, 444, 444, 469, 472, 472, 476, 781, 783, 783, 803, 847, 849, 862, 869], "ζ = 1/2*": [48, 55, 56, 62, 62, 62, 66, 69, 71, 72, 74, 75, 84, 89, 96, 99, 105, 106, 123, 124, 126, 128, 130, 130, 133, 135, 140, 141, 143, 145, 147, 150, 151, 152, 155, 162, 166, 169, 180, 181, 186, 186, 270, 271, 272, 273, 302, 303, 305, 310, 442, 443, 443, 444, 469, 471, 472, 474, 784, 784, 799, 799, 847, 850, 855, 860], "ζ = 1": [55, 58, 63, 64, 66, 68, 70, 71, 72, 73, 79, 85, 87, 88, 104, 107, 108, 113, 113, 116, 127, 131, 131, 132, 132, 136, 139, 140, 142, 143, 143, 146, 148, 152, 152, 167, 170, 175, 176, 183, 189, 190, 265, 266, 274, 275, 304, 307, 309, 313, 443, 444, 444, 445, 470, 471, 472, 473, 776, 782, 784, 792, 851, 855, 857, 857]}, "(0, 0, ζ)": {"ζ = 0": [0, 0, 0, 40, 44, 50, 55, 60, 61, 64, 68, 69, 69, 80, 82, 94, 95, 105, 122, 123, 125, 126, 134, 134, 137, 138, 142, 142, 144, 145, 147, 147, 152, 154, 163, 168, 169, 173, 177, 177, 186, 195, 268, 268, 278, 278, 301, 302, 304, 304, 443, 443, 444, 444, 469, 472, 473, 476, 783, 783, 787, 787, 849, 850, 862, 862], "ζ = 1/4*": [12, 13, 21, 35, 37, 55, 57, 58, 62, 64, 66, 68, 68, 69, 92, 94, 95, 104, 122, 123, 126, 126, 134, 134, 137, 138, 141, 142, 145, 145, 147, 148, 152, 154, 163, 166, 171, 173, 176, 177, 188, 194, 268, 268, 278, 278, 301, 302, 304, 304, 443, 443, 444, 444, 469, 471, 474, 476, 783, 783, 787, 787, 849, 850, 862, 862], "ζ = 1/2": [23, 23, 26, 26, 42, 42, 61, 61, 63, 63, 65, 65, 67, 67, 94, 94, 100, 100, 122, 122, 126, 126, 134, 134, 138, 138, 141, 141, 146, 146, 148, 148, 152, 152, 164, 164, 173, 173, 176, 176, 191, 191, 268, 268, 278, 278, 301, 301, 304, 304, 443, 443, 444, 444, 470, 470, 475, 475, 783, 783, 787, 787, 850, 850, 862, 862]}}, "density_of_states": {"bin_width_cm-1": 50, "percent_of_modes": [3, 21, 25, 15, 0, 6, 6, 0, 6, 6, 0, 0, 0, 0, 0, 6, 2, 4]}, "mean_frequency_cm-1": 264, "mean_frequency_by_element_cm-1": {"Ba": 87, "B": 623, "S": 233}, "debye_temperature_of_the_mean_frequency_K": 507, "widest_gap_cm-1": 300, "branch_groups": [{"branches": 42, "range_cm-1": [0, 208], "kinetic_energy_percent": {"S": 54, "Ba": 43}}, {"branches": 4, "range_cm-1": [265, 278], "kinetic_energy_percent": {"S": 97}}, {"branches": 4, "range_cm-1": [300, 313], "kinetic_energy_percent": {"S": 96}}, {"branches": 4, "range_cm-1": [442, 445], "kinetic_energy_percent": {"S": 100}}, {"branches": 4, "range_cm-1": [469, 476], "kinetic_energy_percent": {"B": 89, "S": 11}}, {"branches": 4, "range_cm-1": [776, 803], "kinetic_energy_percent": {"B": 84, "S": 16}}, {"branches": 4, "range_cm-1": [842, 873], "kinetic_energy_percent": {"B": 85, "S": 15}}], "zero_point_energy_meV_per_atom": 49.1, "vibrational_free_energy_meV_per_atom": {"50 K": 48, "100 K": 44, "200 K": 27, "298 K": 0, "600 K": -122, "1000 K": -341}, "vibrational_entropy_J_per_K_mol_atoms": {"50 K": 4.0, "100 K": 11.2, "200 K": 22.4, "298 K": 30.3, "600 K": 46.0, "1000 K": 58.3}, "isochoric_heat_capacity_J_per_K_mol_atoms": {"50 K": 7.3, "100 K": 13.5, "200 K": 18.6, "298 K": 21.0, "600 K": 23.6, "1000 K": 24.4}, "isochoric_specific_heat_at_298_K_J_per_g_K": 0.369, "mean_on_site_force_constant_N_per_m": {"Ba": 73, "B": 286, "S": 149}, "rms_displacement_along_one_axis_at_298_K_Å": {"Ba": 0.108, "B": 0.106, "S": 0.113}, "rms_displacement_along_one_axis_at_0_K_Å": {"Ba": 0.041, "B": 0.062, "S": 0.057}, "rms_displacement_by_axis_at_298_K_Å": {"Ba": {"a": 0.105, "b": 0.112, "c": 0.109}, "B": {"a": 0.107, "b": 0.103, "c": 0.106}, "S": {"a": 0.12, "b": 0.104, "c": 0.111}}}, "structure": {"cell": {"a": 10.738, "b": 6.823, "c": 16.043, "beta": 100.79}, "sites": [["Ba", "4e", 0, 0.0179, 0.25], ["Ba", "8f", 0.1631, 0.4867, 0.5872], ["B", "8f", 0.1382, 0.3989, 0.8652], ["S", "8f", 0.0774, 0.2087, 0.9286], ["S", "8f", 0.1117, 0.3451, 0.3909], ["S", "8f", 0.2192, 0.316, 0.7818]], "relaxed_in": "r²SCAN+rVV10", "starting_structure": "a guess, made by putting other elements into another crystal's structure, and relaxing or resizing it with learned potentials"}, "ground_state": {"method": "r²SCAN+rVV10", "program": "dft", "energy_above_hull_meV_per_atom": 11, "magnetic_order": "none"}, "notes_on_the_results": {"notes": ["The zone's boundary is listed only where a wave doubles the cell. The softest mode there has 65% of its kinetic energy on Ba and 31% on S, and moves the atoms mostly along b."]}, "run_times": {"this_property": ["r²SCAN+rVV10 single point, 152 runs: from 11 s (22 atoms, 64 k-points) to 61 s (44 atoms, 32 k-points) on 16 vCPUs, summing to 74 min.", "r²SCAN DFPT permittivity and Born charges with their ground state (22 atoms, 30 k-points, further k-points of its own for the field's response): 29 s on 16 vCPUs (AMD EPYC).", "phonopy, phonon spectrum and thermal properties from given force constants (22 atoms): 12 s on 4 vCPUs (Intel Xeon).", "phonopy, phonon density of states from given force constants (22 atoms): 2 s on 4 vCPUs (Intel Xeon).", "phonopy, phonon dispersion from given force constants (22 atoms): 2 s on 4 vCPUs (Intel Xeon).", "Together these used 20 vCPU-hours."]}}